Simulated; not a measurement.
{"property": "segregation of a dopant, solute or vacancy to a planar fault", "host": "InSb", "host_structure": "zinc-blende", "fault": "intrinsic stacking fault on (1 1 1)", "guest": "Ti on a site of In, at a charge of +1", "series": ["Guests on sites of In at the intrinsic stacking fault on (1 1 1) in zinc-blende InSb"], "definition": "A segregation energy is that of the cell with the guest at a site, less that with it at the reference, 8.1 Å from the fault's middle. A negative one means that the fault binds the guest. The cell has a uniform background of opposite charge, and no free carriers. The record is for this charge alone, which needn't be the stable one. The fault is polar: in r²SCAN an electron's potential energy steps by +0.004 eV across it, as the height rises towards the cation face. So a positive guest lies 0.004 eV higher anywhere below the fault, until free carriers screen the step. Its energies are shifted to count from the crystal on the other side, with the repeated cell's own field taken out. Every method takes r²SCAN's step, so they agree more than they otherwise would. ", "method": "r²SCAN in VASP 6.6.1, with plane waves and PAW, in a fixed periodic cell of 120 sites, in which the faults lie 19 Å apart and the guest 16.1 Å from its images. The learned potential PET-MAD, which knows no charge, relaxed 20 starts, with the guest or its neighbours pushed off each site. r²SCAN relaxed every atom, from each ideal site, shaken and without symmetry. It took the PAW files Sb_GW, In and Ti_sv, and our own optimiser moved the atoms. Any Bader charges are critic2's, on VASP's grid, and any moments are within the PAW spheres. The plane waves had a cutoff of 350 eV, with Gaussian smearing of 0.01 eV, and energies are taken to zero width. The k-mesh was 2×2×1, shifted off Γ. Each final structure was run with and without spin, unless it had closed shells and a gap of over 0.4 eV, and the lower state kept. HSE06 and PBEsol repeated the main sites as single points on r²SCAN's structures, at 350 and 350 eV. The structures were scaled by 0.996 for PBEsol, which brings the pure host to that functional's own volume. HSE06 began from r²SCAN's spin, at the one k-point (¼, ¼, ¼) and with a coarser grid for the orbitals, and its energies add r²SCAN's change from those to its own mesh and grid. There is no spin–orbit coupling, and no vibration or temperature. Neighbours are listed out to 3.47 Å, or to 1.22 times the nearest one's distance if that is more. The clean fault's and the perfect crystal's values are from smaller cells, with their own meshes and cutoffs. VASP's warning BRMIX is harmless where it comes from starting a charged cell with neutral atoms' densities.", "known_errors": "No segregation energy has been checked against a measurement. Wider or longer cells moved ten guests' energies by 0.003 eV (3%) on average, and at most by 0.019. A search with about three times the starts, and harder shakes, changed one of 32 cases drawn at random by over 0.01 eV: an interstitial H, by 0.08. None of those guests had a lone pair. Any checks and tests that are quoted were made in another program, our DFT code, on like cells. On 33 cases in semiconductors, the two programs' segregation energies differed on average by 0.005 eV (2%) in r²SCAN and 0.004 (2%) in HSE06, and at most by 0.04 of 1.5 eV.", "segregation_energy_on_the_site_nearest_the_fault's_middle_eV": {"r2SCAN": -0.078, "HSE06": -0.068, "PBEsol": -0.095}, "agreement": "The methods agree on the sign. They span 0.027, or 34% of their mean size.", "sites": [{"height_ang": 0.48, "segregation_energy_eV": {"r2SCAN": -0.078, "HSE06": -0.068, "PBEsol": -0.095}, "r2SCAN": {"without_the_guest": {"stacking": "hexagonal", "neighbours_ang": "3 Sb at 2.844, 1 Sb at 2.854"}, "neighbours_ang": "1 Sb at 2.713, 3 Sb at 2.720", "move_off_the_site_ang": 0.02, "bader_charge_e": 1.3, "gap_on_a_mesh_that_misses_the_band_edges_eV": 0.7}}, {"height_ang": -3.33, "segregation_energy_eV": {"r2SCAN": -0.058, "HSE06": -0.053, "PBEsol": -0.07}, "r2SCAN": {"without_the_guest": {"stacking": "hexagonal", "neighbours_ang": "3 Sb at 2.843, 1 Sb at 2.855"}, "neighbours_ang": "1 Sb at 2.705, 3 Sb at 2.720", "move_off_the_site_ang": 0.01, "bader_charge_e": 1.3, "gap_on_a_mesh_that_misses_the_band_edges_eV": 0.68}}, {"height_ang": 4.28, "segregation_energy_eV": {"r2SCAN": -0.019}, "r2SCAN": {"without_the_guest": {"stacking": "cubic", "neighbours_ang": "4 Sb at 2.843"}, "neighbours_ang": "4 Sb at 2.719", "move_off_the_site_ang": 0.05, "bader_charge_e": 1.3, "gap_on_a_mesh_that_misses_the_band_edges_eV": 0.62}}, {"height_ang": -7.12, "segregation_energy_eV": {"r2SCAN": 0.01}, "r2SCAN": {"without_the_guest": {"stacking": "cubic", "neighbours_ang": "4 Sb at 2.842"}, "neighbours_ang": "1 Sb at 2.711, 3 Sb at 2.717", "move_off_the_site_ang": 0.0, "bader_charge_e": 1.3, "gap_on_a_mesh_that_misses_the_band_edges_eV": 0.61}}, {"height_ang": 8.07, "role": "the reference", "stands_at_eV": 0.0, "r2SCAN": {"without_the_guest": {"stacking": "cubic", "neighbours_ang": "4 Sb at 2.842"}, "neighbours_ang": "4 Sb at 2.717", "move_off_the_site_ang": 0.02, "bader_charge_e": 1.3, "gap_on_a_mesh_that_misses_the_band_edges_eV": 0.6}}], "clean_fault_r2SCAN": {"energy_mJ_per_m2": 34.8, "expansion_along_the_normal_ang": 0.02, "volume_for_each_site_ang3": 35.42}, "perfect_crystal_r2SCAN": {"space_group": "F-43m (216)", "unstrained_cell_to_which_the_indices_refer": {"a_ang": 6.566, "b_ang": 6.566, "c_ang": 6.566, "alpha": 90.0, "beta": 90.0, "gamma": 90.0}, "bulk_modulus_at_fixed_shape_and_sites_GPa": 43, "unstrained_gap_on_its_own_denser_mesh_eV": 0.0}, "structures_r2SCAN": {"about": "The atoms are those nearest the guest, in Å from it, with z along the fault's normal.", "cell_ang": [[13.928, -8.041, 0.0], [0.0, 16.083, 0.0], [0.0, 0.0, 18.974]], "at_a_height_of_0.48_ang": ["Ti 0.000 0.000 0.000", "Sb 0.003 0.002 2.713", "Sb 0.002 2.570 -0.893", "Sb 2.226 -1.283 -0.893", "Sb -2.226 -1.284 -0.893", "In -2.313 -1.335 -3.784", "In 0.000 2.673 -3.783", "In 2.315 -1.335 -3.783", "In -2.303 -4.024 0.031", "In 2.306 -4.024 0.030", "In -4.637 0.018 0.031", "In -2.331 4.009 0.030", "In 2.336 4.010 0.030", "In 4.640 0.018 0.030", "In -2.321 -1.340 3.804", "In 0.001 2.687 3.803", "In 2.328 -1.341 3.803", "Sb 0.001 0.001 -4.751"], "at_the_reference": ["Ti 0.000 0.000 0.000", "Sb 0.003 0.001 2.715", "Sb 0.002 -2.569 -0.884", "Sb -2.224 1.286 -0.884", "Sb 2.226 1.285 -0.882", "In 2.308 1.333 -3.769", "In 0.002 -2.662 -3.771", "In -2.304 1.333 -3.771", "In -2.330 -4.009 0.028", "In -4.637 -0.013 0.028", "In -2.323 -1.341 3.785", "In 2.333 -4.010 0.029", "In -2.306 4.025 0.029", "In 2.309 4.025 0.029", "In 4.640 -0.013 0.029", "In 2.328 -1.341 3.785", "In 0.002 2.686 3.785"]}, "run_times": ["r²SCAN relaxation of the perfect crystal, in VASP (2 atoms): 174 s on 16 vCPUs (AMD EPYC).", "r²SCAN relaxation of a fault, with single points of it and of the perfect crystal, in VASP, 2 runs (10 to 28 atoms): 151 to 492 s each on 32 vCPUs (Intel Xeon).", "a search of a guest's sites and forms on the learned potential PET-MAD (120 atoms): 62 s on 16 vCPUs (AMD EPYC).", "r²SCAN runs of the wide cell without a guest, in VASP, 2 runs (120 atoms): 277 to 1,441 s each on 32 vCPUs (AMD EPYC, Intel Xeon).", "r²SCAN relaxation and single point of a guest at one site, in VASP, 5 runs (120 atoms): 999 to 2,858 s each on 32 vCPUs (AMD EPYC).", "HSE06 single points on r²SCAN's structures, in VASP, 3 runs (120 atoms): 1,683 to 2,457 s each on 32 vCPUs (AMD EPYC).", "PBEsol search for the perfect crystal's volume, in VASP (2 atoms): 21 s on 16 vCPUs (Intel Xeon).", "PBEsol single points on r²SCAN's structures, in VASP, 3 runs (120 atoms): 348 to 1,190 s each on 32 vCPUs (AMD EPYC)."]}